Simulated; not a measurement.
{"title": "Ca dissolved in Ti₂AlN", "series": ["Ca in conducting nitrides, on a metal's site", "Guests in Ti₂AlN, on the Al site", "Guests in Ti₂AlN, on the Ti site"], "method": "Plane-wave PAW DFT in our DFT code, in a neutral periodic cell of the ideal crystal, of fixed size, at 0 K, with no zero-point energy or spin–orbit coupling. The learned potential PET-OMat-S 1.0 proposed starting structures, and gives none of the values. r²SCAN relaxed them with quicker settings: a 2×2×2 k-mesh, a smearing of 0.2 eV, coarser grids, larger cores for a host's late metals, and plane waves that fade out around 390 eV. r²SCAN's energies are single points at those structures, on a 6×6×5 mesh (interpolated from a coarser one) with that cutoff at 510 eV and a search for lower electronic and magnetic states, and are extrapolated from a smearing of 0.1 eV to none. PBEsol, RPBE and optB86b-vdW gave single points on the coarse mesh, with spin only where r²SCAN has moments and with those structures stretched to each one's own lattice, and take r²SCAN's correction for the mesh.", "definitions": "A solution energy is that of putting one guest atom in the crystal, and is positive where that costs energy. The guest comes from face-centred cubic Ca. A removed host atom joins its own pure element (hexagonal close-packed Ti; face-centred cubic Al; N₂ gas), so energies for different sites aren't for one equilibrium. A relaxation volume is by how much the defect would swell the crystal at a fixed shape (which the bulk modulus also assumes), from the cell's pressure. The strain energy is roughly what that swelling would take off the solution energy, and hasn't been taken off.", "known_errors": "These solution energies haven't been checked against measurements. In tests, a final mesh 1.6 times as dense moved 9 solution energies by 0.03 eV on average (0.9% of their size, and 0.06 eV at most). Cells of twice the size moved 15 solution energies by 0.05 eV on average (1.4% of their size, and 0.19 eV at most). VASP in our DFT code's place moved 9 solution energies by 0.01 eV on average (0.3% of their size, and 0.03 eV at most).", "host": {"name": "Ti₂AlN", "structure": "layered MAX phase", "space_group": "P6_3/mmc (194)", "r²SCAN lattice constants, Å": [2.977, 2.977, 13.621], "r²SCAN bulk modulus, GPa": 167, "supercell": "128 sites, at least 11.91 Å from their images", "formation energy, eV per atom": {"r²SCAN": -1.3, "PBEsol": -1.29, "RPBE": -1.07, "optB86b-vdW": -1.28}, "r²SCAN mean Bader charges, e": {"Ti": 1.36, "Al": -0.84, "N": -1.88}}, "sites": {"on the Ti site": {"solution energy, eV": {"against pure Ti": {"r²SCAN": 2.68, "PBEsol": 2.63, "RPBE": 2.56, "optB86b-vdW": 2.43}}, "agreement": "r²SCAN, PBEsol, RPBE and optB86b-vdW put it from 2.43 to 2.68 eV, a spread of 9% of r²SCAN's value.", "in r²SCAN": {"guest's nearest atoms' distances, Å": {"N": [2.3, 2.3, 2.3], "Al": [2.86, 2.86, 2.86]}, "guest's Bader charge, e": 1.2, "guest's Bader volume, Å³": 11.0, "guest's moment, μB": 0.0, "relaxation volume, Å³": 11.9, "those distances in the perfect crystal, Å": {"N": [2.08, 2.08, 2.08]}, "guest's distance from the site, Å": 0.26, "largest move of a host atom, Å": 0.28, "strain energy of the fixed cell, eV": 0.04, "atoms around the guest (x y z from it, Å)": "N 0.00 1.79 1.45; N 1.55 -0.90 1.45; N -1.55 -0.89 1.45; Al 1.72 0.99 -2.06; Al -1.72 0.99 -2.06; Al 0.00 -1.98 -2.06; Ti -1.51 -2.61 0.29; Ti -3.02 -0.01 0.29; Ti 1.50 2.62 0.29; Ti 3.02 -0.01 0.29; Ti -1.50 2.62 0.29; Ti 1.51 -2.61 0.29; Ti 1.48 0.85 2.57; Ti -1.48 0.85 2.56; Ti 0.00 -1.71 2.56"}}, "on the Al site": {"solution energy, eV": {"against pure Al": {"r²SCAN": 3.02, "PBEsol": 2.78, "RPBE": 2.88, "optB86b-vdW": 2.72}}, "agreement": "r²SCAN, PBEsol, RPBE and optB86b-vdW put it from 2.72 to 3.02 eV, a spread of 10% of r²SCAN's value.", "in r²SCAN": {"guest's nearest atoms' distances, Å": {"Ti": [2.9, 2.9, 2.91, 2.91, 2.91, 2.91], "Al": [3.04, 3.04, 3.04, 3.04, 3.05, 3.05]}, "guest's moment, μB": 0.0, "relaxation volume, Å³": 11.6, "those distances in the perfect crystal, Å": {"Ti": [2.82, 2.82, 2.82, 2.82, 2.82, 2.82], "Al": [2.98, 2.98, 2.98, 2.98, 2.98, 2.98]}, "guest's distance from the site, Å": 0.0, "largest move of a host atom, Å": 0.09, "strain energy of the fixed cell, eV": 0.04, "atoms around the guest (x y z from it, Å)": "Ti -1.52 -0.88 -2.32; Ti -1.52 -0.88 2.32; Ti 1.52 -0.88 -2.32; Ti 0.00 1.75 -2.32; Ti 1.52 -0.88 2.32; Ti 0.00 1.75 2.32; Al 1.49 2.65 0.00; Al 3.04 -0.03 0.00; Al 1.55 -2.62 0.00; Al -1.50 2.65 0.00; Al -1.55 -2.62 0.00; Al -3.05 -0.03 0.00"}}}, "run_times": ["r²SCAN relaxation of the perfect supercell, in our DFT code (128 atoms): 70 s on 16 vCPUs (AMD EPYC).", "r²SCAN single points at the full cutoff, on the fine mesh with a search for lower electronic states, and on the coarse mesh, in our DFT code (128 atoms): 373 s on 32 vCPUs (AMD EPYC).", "single points in PBEsol, RPBE, optB86b-vdW, in our DFT code (128 atoms): 147 s on 8 vCPUs (AMD EPYC).", "relaxations of a reference crystal or molecule in each functional, in our DFT code, 10 runs (1 to 8 atoms): 6 to 39 s each on 8 vCPUs (AMD EPYC, Intel Xeon).", "a search for single sites' forms with the learned potential PET-OMat-S 1.0, which only proposes structures, 2 runs (128 atoms): 51 to 58 s each on 4 vCPUs (AMD EPYC).", "r²SCAN relaxations of one site, in our DFT code, 2 runs (128 atoms): 111 to 114 s each on 8 vCPUs (AMD EPYC 9755).", "r²SCAN single points at the full cutoff, on the fine mesh with a search for lower electronic states, and on the coarse mesh, in our DFT code, 2 runs (128 atoms): 43 to 58 s each on one H100.", "single points in PBEsol, RPBE, optB86b-vdW, in our DFT code, 2 runs (128 atoms): 11 s each on one H100."]}